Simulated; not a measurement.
{"material": "amorphous Si₈₆Mg₁₄ oxynitride with 6% N", "family": "silicate, aluminate and oxynitride glasses", "design": {"Al": 0, "Mg": 14, "Sr": 0, "La": 0, "Y": 0, "Sc": 0, "Ta": 0, "Ti": 0, "nitrogen": 6}, "nominal_atomic_percent": {"Si": 30.65, "Mg": 4.99, "O": 60.5, "N": 3.86}, "method": "One small cell of this glass, which a learned potential quenched from the melt. r²SCAN in the DFT code relaxed the atoms without spin, in a cell whose volume the potential had set, and HSE06 was run on the result. A gap lies between a cell's highest filled and lowest empty levels at Γ, so tail and defect states count. The formation energy is from the elements' crystals and O₂ and N₂ molecules, with no correction. The quench is many orders of magnitude faster than any real melt's, and the glass has no hydrogen or pores, so a deposited film may be denser or lighter. This composition may crystallise, unmix or lose nitrogen when it is really melted.", "check_against_measurements": "None of these values has been checked against measurements.", "atoms_in_the_cell": {"Mg": 4, "N": 2, "O": 49, "Si": 24}, "shows_crystalline_order": false, "formation_energy_ev_per_atom": -2.815, "r2scan_gap_ev": 4.362, "hse06_gap_ev": 5.442, "relaxation": {"converged": true, "steps": 7, "energy_change_ev": -0.08, "largest_force_left_ev_per_angstrom": 0.043}, "structure_from_the_learned_potential": {"cubic_cell_side_angstrom": 10.387, "positions_angstrom": {"Mg": [[9.023, 1.56, 1.454], [8.252, 9.431, 8.891], [9.281, 3.802, 9.768], [0.377, 8.208, 8.348]], "N": [[8.282, 10.232, 2.136], [7.519, 5.071, 3.193]], "O": [[1.224, 5.627, 6.652], [10.073, 1.988, 10.254], [1.489, 2.801, 4.091], [0.695, 1.672, 6.361], [6.953, 5.575, 5.83], [3.69, 2.977, 0.302], [9.068, 7.711, 9.419], [5.49, 6.86, 7.126], [4.959, 4.257, 7.071], [6.678, 9.605, 10.259], [1.824, 7.926, 5.416], [3.236, 2.5, 5.984], [5.619, 8.707, 5.253], [5.181, 4.663, 4.523], [2.426, 8.02, 1.229], [7.659, 3.054, 4.933], [8.401, 1.25, 6.691], [9.591, 7.113, 6.729], [3.316, 5.722, 0.149], [5.419, 6.892, 3.259], [9.394, 4.914, 5.379], [2.266, 4.204, 2.019], [8.224, 3.269, 1.155], [1.072, 9.104, 3.216], [10.248, 7.765, 1.389], [4.36, 0.36, 10.176], [7.628, 7.693, 1.274], [10.108, 4.231, 2.753], [1.614, 5.555, 4.116], [9.952, 9.549, 6.48], [4.255, 2.113, 8.333], [5.835, 9.249, 2.5], [2.267, 0.269, 4.943], [7.548, 8.691, 7.032], [9.006, 5.563, 0.737], [2.007, 7.606, 9.059], [10.16, 10.093, 8.938], [9.641, 0.659, 4.405], [7.109, 0.506, 4.536], [5.344, 9.396, 7.975], [2.04, 1.24, 9.382], [4.485, 8.058, 10.083], [3.683, 6.125, 5.736], [5.782, 1.83, 6.335], [4.972, 4.655, 1.889], [8.508, 8.632, 4.503], [0.882, 10.25, 0.923], [9.565, 4.709, 8.114], [3.607, 8.82, 3.694]], "Si": [[2.133, 6.296, 5.482], [5.122, 9.443, 9.599], [7.103, 9.222, 1.489], [5.898, 8.359, 6.814], [3.571, 4.413, 1.08], [1.956, 1.825, 5.31], [8.662, 4.546, 2.033], [1.074, 8.79, 1.644], [8.377, 10.163, 3.807], [5.143, 8.402, 3.708], [8.998, 7.204, 0.547], [8.86, 8.392, 6.066], [3.015, 7.315, 10.249], [9.816, 0.748, 6.035], [0.605, 0.697, 9.904], [5.761, 5.307, 3.163], [7.866, 4.662, 4.867], [7.198, 1.697, 5.628], [2.195, 9.134, 4.37], [4.552, 2.725, 6.897], [9.989, 5.475, 6.796], [3.557, 1.703, 9.696], [1.269, 4.205, 3.285], [5.23, 5.517, 6.055]]}}, "structure_relaxed_by_dft": {"cubic_cell_side_angstrom": 10.387, "positions_angstrom": {"Mg": [[9.031, 1.596, 1.491], [8.241, 9.397, 8.884], [9.335, 3.813, 9.787], [0.381, 8.196, 8.389]], "N": [[8.292, 10.24, 2.128], [7.512, 5.059, 3.2]], "O": [[1.234, 5.633, 6.648], [10.066, 1.972, 10.274], [1.477, 2.808, 4.089], [0.675, 1.694, 6.354], [6.947, 5.593, 5.838], [3.666, 2.968, 0.294], [9.062, 7.701, 9.426], [5.458, 6.86, 7.157], [4.952, 4.259, 7.071], [6.672, 9.616, 10.286], [1.824, 7.936, 5.404], [3.222, 2.504, 5.969], [5.63, 8.676, 5.262], [5.18, 4.632, 4.527], [2.449, 7.995, 1.234], [7.647, 3.072, 4.96], [8.387, 1.268, 6.686], [9.601, 7.12, 6.725], [3.323, 5.706, 0.133], [5.408, 6.86, 3.27], [9.388, 4.91, 5.394], [2.273, 4.214, 2.017], [8.238, 3.296, 1.147], [1.081, 9.116, 3.201], [10.265, 7.776, 1.368], [4.329, 0.353, 10.146], [7.638, 7.695, 1.29], [10.113, 4.218, 2.741], [1.621, 5.565, 4.107], [9.948, 9.565, 6.474], [4.242, 2.122, 8.322], [5.866, 9.235, 2.54], [2.244, 0.267, 4.938], [7.559, 8.674, 7.028], [9.025, 5.573, 0.743], [2.023, 7.605, 9.063], [10.137, 10.089, 8.952], [9.619, 0.679, 4.397], [7.095, 0.527, 4.52], [5.385, 9.399, 7.988], [2.018, 1.247, 9.354], [4.494, 8.049, 10.072], [3.692, 6.148, 5.704], [5.761, 1.819, 6.336], [4.981, 4.628, 1.879], [8.498, 8.645, 4.503], [0.924, 10.228, 0.888], [9.583, 4.735, 8.128], [3.614, 8.812, 3.69]], "Si": [[2.141, 6.305, 5.471], [5.119, 9.442, 9.604], [7.109, 9.213, 1.511], [5.905, 8.338, 6.827], [3.576, 4.405, 1.073], [1.94, 1.827, 5.299], [8.662, 4.565, 2.038], [1.103, 8.784, 1.627], [8.365, 10.167, 3.802], [5.146, 8.373, 3.724], [9.006, 7.205, 0.558], [8.873, 8.392, 6.056], [3.026, 7.3, 10.248], [9.799, 0.762, 6.03], [0.6, 0.691, 9.904], [5.742, 5.273, 3.165], [7.858, 4.677, 4.877], [7.175, 1.705, 5.627], [2.197, 9.135, 4.357], [4.536, 2.73, 6.882], [10.003, 5.471, 6.798], [3.535, 1.707, 9.675], [1.276, 4.22, 3.284], [5.223, 5.519, 6.056]]}}, "run_times": ["a learned potential's quench at 7 K/ps in LAMMPS, 4 melts to a run, 4 runs (399 to 401 atoms): 4,051 to 4,096 s each on 4 vCPUs (AMD EPYC).", "a learned potential's quench of 6 small cells in LAMMPS (81 atoms): 196 s on 4 vCPUs (AMD EPYC).", "r²SCAN relaxation, 6 runs (79 to 81 atoms): 19 to 72 s each on 16 vCPUs (Intel Xeon).", "r²SCAN single point, 6 runs (79 to 81 atoms): 7 to 20 s each on 16 vCPUs (Intel Xeon).", "HSE06 single point, 6 runs (79 to 81 atoms): 19 to 37 s each on 16 vCPUs (Intel Xeon)."]}